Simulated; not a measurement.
{"formula": "RbGdTe2O8", "space_group": "C2/c", "property": "effective masses", "method": {"name": "r²SCAN without spin–orbit coupling or phonons, as the bare bands' conductivity masses, averaged over each edge's carriers at 300 K", "program": "The DFT code and BoltzTraP2 26.3.1", "known_error": "We have no test on magnets or on bands as narrow as its holes', whose masses depend strongly on the functional, and whose real carriers often hop as small polarons."}, "notes": ["A carrier's mass is the harmonic mean over directions.", "The distance to the next band is the least at one k-point, among the states within 0.1 eV of the edge.", "The moments are held in their order, which a real crystal may have lost at 300 K. Another order, even of nearly the same energy, can halve or double a heavy mass.", "Coordinates of k are in the reciprocal axes of the conventional cell.", "The remaining notes are on the crystal's structure and ground state.", "The gap in r²SCAN is typically 20 to 30% too narrow, by our tests.", "r²SCAN can choose the wrong magnetic order, or give one to a crystal that really has none."], "caution": "The crystal's structure or ground state is in some doubt; see the notes after the results.", "values": {"electron_mass_mₑ": 0.54, "electron_masses_by_direction_mₑ": {"at 2° from the normal to the ab plane": 0.43, "at 2° from a": 0.59, "along b": 0.63}, "electron_density_of_states_mass_mₑ": 0.52, "effective_density_of_conduction_states_at_300_K_per_cm3": 9.5e+18, "conduction_bottom_at": "Γ", "distance_to_the_next_conduction_band_of_its_spin_eV": 1.11, "hole_mass_mₑ": 6.8, "hole_masses_by_direction_mₑ": {"at 19° from c": 3.7, "at 19° from the normal to the bc plane": 7.8, "along b": 23}, "hole_density_of_states_mass_mₑ": 9.8, "effective_density_of_valence_states_at_300_K_per_cm3": 7.7e+20, "valence_top_at": "near k = (0.42, 0, −0.17)", "distance_to_the_next_valence_band_of_its_spin_eV": 0.02}, "structure": {"cell": {"a": 10.672, "b": 10.829, "c": 7.279, "beta": 129.28}, "sites": [["Rb", "4e", 0, 0.2004, 0.25], ["Gd", "4e", 0, 0.7862, 0.25], ["Te", "8f", 0.1907, 0.4889, 0.6973], ["O", "8f", 0.0222, 0.3922, 0.9697], ["O", "8f", 0.1288, 0.0822, 0.686], ["O", "8f", 0.1824, 0.4308, 0.4327], ["O", "8f", 0.224, 0.1602, 0.141]], "relaxed_in": "r²SCAN", "starting_structure": "a guess, made by putting other elements into another crystal's structure, and relaxing or resizing it with learned potentials"}, "ground_state": {"method": "r²SCAN", "program": "dft", "energy_above_hull_meV_per_atom": 0, "magnetic_order": "antiferromagnetic", "kind_of_order_is_decided_in_this_method": false}, "notes_on_the_results": {"notes": ["The remaining notes are on the crystal's structure and ground state.", "The magnetic order is undecided, since the lowest states are too close to rank with confidence.", "The gap depends on the order: in r²SCAN and on the same k-points, another state, with a net moment of 7.0 μB per formula unit, has a gap that is 0.07 eV narrower."]}, "run_times": {"this_property": ["r²SCAN single point with band energies, 7 runs (24 atoms, 5×5×5 k-mesh, spin-polarised): from 56 s (bands at 1 k-point) to 3.9 min (bands at 281 k-points) on 16 vCPUs (Intel Xeon), summing to 16 min.", "BoltzTraP2, band interpolation and Boltzmann transport (24 atoms, 18 bands, 536 irreducible k-points): 42 s on 4 vCPUs (AMD EPYC).", "Together these used 4.3 vCPU-hours."]}}